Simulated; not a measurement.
{"formula": "NiVSe2", "space_group": "P2_1/c", "property": "magnetic ordering temperature, exchange couplings and magnons", "method": {"name": "r²SCAN+rVV10 fit to collinear orders' energies, with a classical Monte Carlo", "program": "The DFT code and UppASD 6.0.2", "known_error": "On insulators in our tests, it came within a quarter of the measured ordering temperature for 8 of 17, and was mostly too high."}, "notes": ["The couplings are from the energies of collinear orders, with the relaxed crystal held. 25 runs were made, in cells of up to 32 atoms. The k-meshes have 75 to 150 points.", "The Curie–Weiss temperature is much rougher than an ordering temperature, and can have the wrong sign where couplings compete.", "A coupling's neighbours are the number of such pairs that an atom of its first site has, on average.", "With the same couplings, quantum spins S would have mean-field and Curie–Weiss temperatures (S + 1)/S times as large as these classical ones.", "The remaining notes are on the crystal's structure and ground state.", "r²SCAN+rVV10 can choose the wrong magnetic order, or give one to a crystal that really has none."], "caution": "Some of these results are doubtful; see the notes after them.", "values": {"neel_temperature_K": 109, "mean_field_temperature_K": 213, "curie_weiss_temperature_K": 99, "model_keeps_the_order": true, "magnon_bandwidth_meV": 204, "fastest_magnon_speed_km_per_s": 25, "mean_spins_with_what_they_induce_μB": {"V": 1.0}, "chief_couplings": [{"pair": "V–V", "distance_Å": 2.98, "neighbours": 1, "spins": "opposed", "J_meV": -4.9}, {"pair": "V–V", "distance_Å": 3.08, "neighbours": 2, "spins": "opposed", "J_meV": -4.9}, {"pair": "V–V", "distance_Å": 4.59, "neighbours": 2, "spins": "parallel", "J_meV": 15.0}, {"pair": "V–V", "distance_Å": 4.98, "neighbours": 2, "spins": "parallel", "J_meV": -1.9}, {"pair": "V–V", "distance_Å": 5.88, "neighbours": 2, "spins": "parallel", "J_meV": 6.9}]}, "structure": {"cell": {"a": 7.479, "b": 5.879, "c": 7.534, "beta": 118.45}, "sites": [["Ni", "4e", 0.1297, 0.1431, 0.0596], ["V", "4e", 0.0295, 0.527, 0.8191], ["Se", "4e", 0.2102, 0.7436, 0.1413], ["Se", "4e", 0.3108, 0.2441, 0.3986]], "relaxed_in": "r²SCAN+rVV10", "starting_structure": "a guess, made by putting other elements into a known structure and scaling its cell"}, "ground_state": {"method": "r²SCAN+rVV10", "program": "dft", "energy_above_hull_meV_per_atom": 97, "magnetic_order": "antiferromagnetic"}, "notes_on_the_results": {"notes": ["They are fitted to E = −Σ J e·e over pairs of unit vectors, so a positive J favours parallel spins. There are 7 couplings, out to 6.2 Å, which take in those of longer bonds. Of the couplings, 2 are too small to tell from none, and taken as none. The fit misses the energies by 2.1 meV per spin, where those energies span 50 meV per spin. So large a misfit could hide weak couplings that matter, so the results are rough. In this method it is a metal, whose couplings can reach much further than these cells show, so the fit is rougher than an insulator's.", "All of one atom's couplings add up to: V +55.0 meV. In such a sum each counts as positive where it favours this order. In the model, parallel spins lie 15 meV per spin above this order, with the structure held.", "In the model this order is stable against every small turn, so no spiral, canting or other order lies lower.", "In one direction its order has next to no stiffness, since its layers or chains are hardly coupled or since couplings cancel, and a lone layer or chain of such spins never quite orders. So the Monte Carlo's figure is only an estimate: the temperature at which the order spreads across the finite sample that was simulated, or across one of its layers. Whether and where the real crystal orders would depend on its anisotropy and on quantum fluctuations, which are left out.", "The magnons are from linear spin-wave theory without anisotropy. The long waves' speed in the slowest direction couldn't be settled. The higher magnons would be broadened by the electrons' spin flips. The model holds these small moments at a fixed size, so its magnons may be far off.", "The remaining notes are on the crystal's structure and ground state.", "Calculated moments can open a gap as narrow as this crystal's in one that is really a metal, as r²SCAN's do in TaSe₂, though a real gap may also be wider."]}, "run_times": {"this_property": ["r²SCAN+rVV10 single point, 25 runs (spin-polarised): from 25 s (32 atoms, 80 k-points) to 4.5 min (32 atoms, 75 k-points) on 16 vCPUs, summing to 31 min.", "UppASD, classical Heisenberg Monte Carlo temperature scan with the model's ground state and spin waves (4 spins and 18 couplings per cell, supercells of some thousands of spins): 53 s on 16 vCPUs (AMD EPYC).", "Together these used 8.6 vCPU-hours."]}}